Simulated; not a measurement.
{"material": "amorphous Si₃₆Mg₃₄Y₂₂Ti₈ oxynitride with 31% N", "family": "silicate, aluminate and oxynitride glasses", "design": {"Al": 0, "Mg": 34, "Sr": 0, "La": 0, "Y": 22, "Sc": 0, "Ta": 0, "Ti": 8, "nitrogen": 31}, "nominal_atomic_percent": {"Si": 15.37, "Mg": 14.52, "Y": 9.39, "Ti": 3.42, "O": 39.54, "N": 17.76}, "method": "One small cell of this glass, which a learned potential quenched from the melt. r²SCAN in the DFT code relaxed the atoms without spin, in a cell whose volume the potential had set, and HSE06 was run on the result. A gap lies between a cell's highest filled and lowest empty levels at Γ, so tail and defect states count. The formation energy is from the elements' crystals and O₂ and N₂ molecules, with no correction. The quench is many orders of magnitude faster than any real melt's, and the glass has no hydrogen or pores, so a deposited film may be denser or lighter. This composition may crystallise, unmix or lose nitrogen when it is really melted.", "check_against_measurements": "None of these values has been checked against measurements.", "atoms_in_the_cell": {"Mg": 12, "N": 14, "O": 31, "Si": 12, "Ti": 2, "Y": 8}, "shows_crystalline_order": false, "formation_energy_ev_per_atom": -2.531, "r2scan_gap_ev": 2.18, "hse06_gap_ev": 3.341, "relaxation": {"converged": true, "steps": 8, "energy_change_ev": -0.179, "largest_force_left_ev_per_angstrom": 0.056}, "structure_from_the_learned_potential": {"cubic_cell_side_angstrom": 9.957, "positions_angstrom": {"Mg": [[1.012, 4.182, 4.009], [9.092, 0.713, 5.58], [0.394, 9.181, 0.56], [3.008, 8.611, 2.671], [8.969, 4.514, 1.516], [4.961, 1.052, 3.317], [9.39, 6.651, 8.401], [3.735, 3.705, 8.225], [5.442, 8.73, 1.179], [2.911, 1.478, 5.787], [2.075, 5.975, 6.183], [0.398, 1.506, 2.921]], "N": [[1.324, 7.34, 8.141], [9.531, 9.176, 6.886], [3.366, 2.139, 9.478], [5.115, 4.169, 6.625], [9.419, 6.194, 0.541], [4.954, 8.399, 5.664], [2.154, 7.584, 4.777], [8.033, 5.125, 7.609], [2.313, 5.87, 0.555], [3.814, 0.098, 1.326], [0.215, 4.689, 5.871], [7.567, 3.589, 5.177], [9.434, 2.474, 7.56], [2.541, 9.562, 6.783]], "O": [[5.081, 5.223, 3.963], [4.735, 2.567, 4.736], [6.246, 9.376, 3.023], [1.287, 0.009, 8.983], [3.275, 5.628, 7.903], [6.877, 2.553, 8.163], [7.116, 1.834, 3.004], [1.174, 8.019, 1.907], [9.423, 0.773, 1.241], [0.862, 2.099, 5.12], [0.617, 5.687, 2.83], [1.838, 2.133, 1.721], [4.5, 2.701, 1.972], [8.557, 3.407, 9.889], [2.066, 2.922, 7.259], [6.629, 7.051, 0.323], [6.052, 9.103, 8.029], [8.238, 8.004, 2.241], [3.317, 0.07, 4.249], [2.792, 4.439, 4.918], [9.348, 3.25, 3.067], [6.867, 0.458, 0.593], [7.14, 4.276, 2.301], [5.234, 4.584, 9.748], [8.734, 8.423, 9.567], [4.772, 1.07, 6.859], [7.071, 0.543, 6.047], [8.143, 6.371, 4.994], [3.958, 7.676, 9.239], [4.566, 7.329, 2.368], [9.239, 9.957, 3.745]], "Si": [[5.708, 9.667, 6.517], [1.112, 8.973, 7.533], [8.167, 7.343, 0.736], [3.209, 8.763, 5.401], [2.642, 6.676, 9.021], [0.637, 3.11, 6.459], [8.442, 4.995, 5.881], [4.394, 4.194, 5.018], [8.266, 3.522, 8.266], [7.724, 3.287, 3.496], [3.373, 1.74, 1.182], [0.963, 6.42, 1.401]], "Ti": [[7.842, 0.15, 2.279], [6.099, 2.657, 6.303]], "Y": [[1.046, 2.165, 9.417], [6.079, 7.278, 3.991], [6.321, 2.735, 0.598], [3.762, 9.944, 8.77], [9.931, 7.723, 4.102], [4.344, 5.258, 1.72], [7.977, 0.187, 8.39], [5.603, 6.174, 8.32]]}}, "structure_relaxed_by_dft": {"cubic_cell_side_angstrom": 9.957, "positions_angstrom": {"Mg": [[0.987, 4.135, 4.011], [9.117, 0.697, 5.546], [0.424, 9.16, 0.529], [3.0, 8.582, 2.679], [8.948, 4.537, 1.563], [4.957, 1.027, 3.327], [9.417, 6.685, 8.373], [3.717, 3.718, 8.271], [5.367, 8.648, 1.101], [2.873, 1.489, 5.798], [2.096, 5.949, 6.148], [0.365, 1.458, 2.84]], "N": [[1.35, 7.394, 8.204], [9.558, 9.141, 6.823], [3.346, 2.145, 9.503], [5.088, 4.203, 6.61], [9.413, 6.197, 0.531], [4.967, 8.448, 5.651], [2.175, 7.602, 4.784], [8.02, 5.133, 7.6], [2.319, 5.84, 0.541], [3.775, 0.066, 1.32], [0.217, 4.689, 5.879], [7.565, 3.581, 5.181], [9.44, 2.498, 7.621], [2.556, 9.574, 6.792]], "O": [[5.079, 5.24, 3.973], [4.763, 2.576, 4.734], [6.217, 9.362, 3.012], [1.253, 0.056, 8.947], [3.295, 5.651, 7.883], [6.86, 2.581, 8.185], [7.103, 1.805, 2.996], [1.172, 7.991, 1.905], [9.436, 0.758, 1.178], [0.84, 2.085, 5.174], [0.622, 5.625, 2.798], [1.855, 2.152, 1.764], [4.497, 2.672, 1.982], [8.516, 3.454, 9.918], [2.062, 2.947, 7.279], [6.64, 7.054, 0.29], [6.077, 9.147, 8.038], [8.222, 8.029, 2.205], [3.32, 0.094, 4.261], [2.792, 4.4, 4.882], [9.339, 3.216, 3.075], [6.862, 0.448, 0.608], [7.127, 4.243, 2.322], [5.208, 4.582, 9.767], [8.748, 8.423, 9.538], [4.799, 1.1, 6.845], [7.111, 0.555, 6.056], [8.148, 6.384, 5.0], [4.0, 7.667, 9.266], [4.566, 7.302, 2.354], [9.272, 9.938, 3.722]], "Si": [[5.748, 9.697, 6.52], [1.123, 8.986, 7.528], [8.175, 7.356, 0.707], [3.217, 8.791, 5.406], [2.666, 6.687, 9.021], [0.626, 3.111, 6.49], [8.442, 4.997, 5.875], [4.394, 4.193, 4.997], [8.252, 3.544, 8.294], [7.725, 3.248, 3.507], [3.366, 1.714, 1.195], [0.959, 6.399, 1.39]], "Ti": [[7.795, 0.096, 2.256], [6.069, 2.688, 6.318]], "Y": [[1.047, 2.183, 9.455], [6.068, 7.3, 3.996], [6.353, 2.726, 0.649], [3.757, 0.028, 8.758], [0.01, 7.764, 4.136], [4.29, 5.233, 1.745], [8.047, 0.196, 8.366], [5.621, 6.174, 8.35]]}}, "run_times": ["a learned potential's quench at 7 K/ps in LAMMPS, 4 melts to a run, 4 runs (398 to 401 atoms): 2,992 to 3,044 s each on 4 vCPUs (Intel Xeon).", "a learned potential's quench of 6 small cells in LAMMPS (80 atoms): 176 s on 4 vCPUs (Intel Xeon).", "r²SCAN relaxation, 6 runs (79 to 82 atoms): 38 to 377 s each on 16 vCPUs (AMD EPYC, Intel Xeon).", "r²SCAN single point, 6 runs (79 to 82 atoms): 7 to 18 s each on 16 vCPUs (AMD EPYC, Intel Xeon).", "HSE06 single point, 6 runs (79 to 82 atoms): 15 to 32 s each on 16 vCPUs (AMD EPYC, Intel Xeon)."]}